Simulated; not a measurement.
{"formula": "Fr2TaI6", "space_group": "I4/mmm", "property": "effective masses", "method": {"name": "r²SCAN+rVV10 without spin–orbit coupling or phonons, as the bare bands' conductivity masses, averaged over each edge's carriers at 300 K", "program": "The DFT code and BoltzTraP2 26.3.1", "known_error": "Our tests don't cover masses that fail their checks, or that are from a gap under 0.1 eV."}, "notes": ["Values are capped at 50 mₑ. A heavier mass is only rough, and the interpolation's noise can make it far too light.", "The remaining notes are on the crystal's structure and ground state.", "Nearly all the compounds of Fr from which the hull is built are copies of like elements' compounds, so a missing competing phase is likelier than usual.", "The ground state's two gaps alone don't show whether spin–orbit coupling has inverted the bands.", "Without a U, the gap in r²SCAN+rVV10 of a compound with moments on an open d shell can be several times too narrow.", "The magnetic orders were compared without spin–orbit coupling, which is strong on Ta, and can change which is lowest.", "r²SCAN+rVV10 can choose the wrong magnetic order, or give one to a crystal that really has none."], "caution": "Some of these results are doubtful; see the notes after them.", "values": {"electron_mass_mₑ": null, "hole_mass_mₑ": null}, "structure": {"cell": {"a": 8.336, "c": 11.149}, "sites": [["Fr", "4d", 0, 0.5, 0.25], ["Ta", "2a", 0, 0, 0], ["I", "4e", 0, 0, 0.2485], ["I", "8h", 0.2389, 0.2389, 0]], "relaxed_in": "r²SCAN+rVV10", "starting_structure": "a guess, made by putting other elements into another crystal's structure, with its cell estimated from like compounds, by learned potentials and a fit to DFT's volumes"}, "ground_state": {"method": "r²SCAN+rVV10", "program": "dft", "energy_above_hull_meV_per_atom": 0, "magnetic_order": "ferromagnetic", "kind_of_order_is_decided_in_this_method": false}, "notes_on_the_results": {"notes": ["Carrier masses, by BoltzTraP2 on the DFT code's bands in r²SCAN+rVV10 without spin–orbit coupling, whose gap is 0.07 eV. They are averaged over the carriers in all of a band edge's valleys at 300 K, with one relaxation time. Below, k is in the reciprocal axes of the conventional cell. The figures in these notes are only a guide, and aren't given as values.", "Electrons, whose edge lies at the zone-boundary point k = (0.5, 0.5, 0): 1.34 mₑ in the ab plane and 0.77 along c, with a harmonic mean of 1.07. Their density-of-states mass, that of one band with both spins which would hold as many carriers as all their valleys do, is 1.50 mₑ. At the edge's own wavevector, the next band of its spin lies 0.62 eV higher. Among the states within 0.1 eV of the edge, that vertical distance falls to zero. The other spin's edge lies about 0.39 eV higher.", "Holes, whose edge lies at the zone-boundary point k = (0.5, 0.5, 0): 1.18 mₑ in the ab plane and 260 along c, with a harmonic mean of 1.76. Their density-of-states mass, that of one band with both spins which would hold as many carriers as all their valleys do, is 2.58 mₑ. At the edge's own wavevector, the next band of its spin lies 1.44 eV lower. Among the states within 0.1 eV of the edge, that vertical distance falls to about 1.33 eV. The other spin's edge lies about 1.42 eV lower.", "With a gap under 0.1 eV the masses are unsure, since a slight error in the levels could close it, or change a light mass greatly.", "The remaining notes are on the crystal's structure and ground state.", "The crystal's relaxation began in space group Fm-3m with 9 atoms in the primitive cell, and didn't keep that symmetry.", "The magnetic order is undecided, since the lowest states are too close to rank with confidence."]}, "run_times": {"this_property": ["r²SCAN+rVV10 single point with band energies, 5 runs (9 atoms, 6×6×6 k-mesh, spin-polarised): from 56 s (bands at 18 k-points) to 82 s (bands at 235 k-points) on 16 vCPUs, summing to 5.8 min.", "BoltzTraP2, band interpolation and Boltzmann transport (9 atoms, 5 bands, 336 irreducible k-points): 4 s on 4 vCPUs (AMD EPYC).", "Together these used 93 vCPU-minutes."]}}